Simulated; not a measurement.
{"formula": "Ba3Bi2O6", "space_group": "P-1", "property": "orbital make-up of the electronic states", "method": {"name": "r²SCAN, with Löwdin's projections of the states", "program": "our DFT code", "known_error": "In our tests on 61 crystals, our DFT code and VASP agreed within 0.05 eV on a centre and 1 point on a share nine times in ten, but another choice of orbitals often changes a share by 10 to 60% of itself, and typically moves a centre by 0.1 eV, or by 0.3 for an early metal's d and 0.7 for a metal's p."}, "notes": ["Our DFT code projects the states on free atoms' orbitals, made orthogonal by Löwdin's method, and our own script averages over energy, so counts and shares are approximate.", "A shell's centre is the mean energy of the middle 80% of its filled states, over all its element's atoms, and its marks are the means around their 10% and 90% points. Its count includes its share of the bonds, so a formally empty shell has one too.", "What a shell has below the lowest energy that is counted, as in the 2s bands of N, O and F, is left out, so its count can be short.", "Energies are from the valence-band top, and states are counted down to −12 eV, or −17 for Ba 5p and Bi 6s. A shell may have gaps between its marks, so its centre is a mean and needn't be a level. Weight in a distant band can pull a mark far out, and the centre too.", "The shares of the highest filled and the lowest empty state are means over any states that are degenerate with them. Those within 0.3 eV can differ, since a flatter band nearby can outweigh that state.", "The rest of the states lies in shells that aren't named, such as most elements' outer s, or in no orbital, as between the atoms. Most metals' empty p shells aren't projected on, so their neighbours' counts and shares take in part of that weight.", "The empty d shell of Ba is projected on for the shares, and not for the counts.", "The d shell of Ba is wide enough to take in part of the neighbours' states, so its weight in the filled states can be too high.", "These states are calculated without spin–orbit coupling, which would split Ba 5p and Bi 6p."], "values": {"filled_shells": {"Ba 5p": {"electrons_per_atom": 5.9, "centre_eV": -10.86, "lower_mark_eV": -11.2, "upper_mark_eV": -10.0}, "Bi 6s": {"electrons_per_atom": 1.5, "centre_eV": -8.07, "lower_mark_eV": -9.5, "upper_mark_eV": -2.2}, "Bi 6p": {"electrons_per_atom": 1.7, "centre_eV": -2.72, "lower_mark_eV": -4.4, "upper_mark_eV": -1.0}, "O 2p": {"electrons_per_atom": 5.2, "centre_eV": -1.53, "lower_mark_eV": -3.7, "upper_mark_eV": -0.6}}, "shares_within_0.3_eV_of_the_valence_band_top_percent": {"O 2p": 74, "Bi 6s": 9, "Bi 6p": 9, "Ba 5d": 4, "the rest": 4}, "shares_within_0.3_eV_of_the_conduction_band_bottom_percent": {"Bi 6p": 39, "O 2p": 22, "Ba 5d": 19, "Bi 6s": 2, "the rest": 17}, "shares_of_the_highest_filled_state_percent": {"O 2p": 72, "Bi 6s": 12, "Bi 6p": 9, "Ba 5d": 3, "the rest": 4}, "shares_of_the_lowest_empty_state_percent": {"Bi 6p": 30, "Ba 5d": 26, "O 2p": 21, "Bi 6s": 4, "the rest": 19}}, "structure": {"cell": {"a": 6.344, "b": 9.93, "c": 12.091, "alpha": 74.26, "beta": 89.59, "gamma": 71.58}, "sites": [["Ba", "1a", 0, 0, 0], ["Ba", "2i", 0.1159, 0.7279, 0.7838], ["Ba", "2i", 0.1799, 0.6026, 0.1997], ["Ba", "2i", 0.4065, 0.2095, 0.4254], ["Ba", "2i", 0.4925, 0.0343, 0.799], ["Bi", "2i", 0.0475, 0.8916, 0.3836], ["Bi", "2i", 0.2535, 0.5029, 0.5742], ["Bi", "2i", 0.3497, 0.3398, 0.989], ["O", "2i", 0.0278, 0.4212, 0.3456], ["O", "2i", 0.1181, 0.8757, 0.2193], ["O", "2i", 0.2229, 0.0391, 0.3699], ["O", "2i", 0.2579, 0.9453, 0.6676], ["O", "2i", 0.2758, 0.32, 0.1562], ["O", "2i", 0.2798, 0.1553, 0.9752], ["O", "2i", 0.3049, 0.7449, 0.9835], ["O", "2i", 0.3115, 0.279, 0.6396], ["O", "2i", 0.4449, 0.5557, 0.6853]], "relaxed_in": "r²SCAN", "starting_structure": "a guess, made by putting other elements into another crystal's structure, and relaxing or resizing it with learned potentials"}, "ground_state": {"method": "r²SCAN", "program": "our DFT code", "energy_above_hull_meV_per_atom": 0, "magnetic_order": "none"}, "notes_on_the_results": {"notes": ["The highest energy at which Ba 5p holds most of the states is −10.43 eV, and the next band begins 1.50 eV above that.", "The remaining notes are on the crystal's structure and ground state.", "An estimate puts this formula's other structure higher. It rests on a stored DFT result in VASP's r²SCAN, shifted by a fit to the scale of our DFT code's r²SCAN. Only the shift depends on a structure that a learned potential relaxed.", "Without spin–orbit coupling, a wide gap in r²SCAN of an oxide of Bi is typically within about 10% of the measured edge of absorption."]}, "run_times": {"this_property": ["Our DFT code, r²SCAN single point with density of states, 2 runs (33 atoms, 45 k-points, 300-point k-mesh for the density of states): 2.2 min each on 16 vCPUs (AMD EPYC).", "Of these, the runs added for the analysis of the shells (methods run: r²SCAN) used 35 vCPU-minutes.", "Of these, the runs added for the analysis of the band edges (methods run: r²SCAN) used 35 vCPU-minutes.", "A calculation may also rest on runs that weren't added for it."]}}